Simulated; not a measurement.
{"formula": "Ca2AlSn", "space_group": "P2_1/m", "property": "orbital make-up of the electronic states", "method": {"name": "r²SCAN, with Löwdin's projections of the states", "program": "our DFT code", "known_error": "In our tests on 61 crystals, our DFT code and VASP agreed within 0.05 eV on a centre and 1 point on a share nine times in ten, but another choice of orbitals often changes a share by 10 to 60% of itself, and typically moves a centre by 0.1 eV, or by 0.3 for an early metal's d and 0.7 for a metal's p."}, "notes": ["Our DFT code projects the states on free atoms' orbitals, made orthogonal by Löwdin's method, and our own script averages over energy, so counts and shares are approximate.", "A shell's centre is the mean energy of the middle 80% of its filled states, over all its element's atoms, and its marks are the means around their 10% and 90% points. Its count includes its share of the bonds, so a formally empty shell has one too.", "Energies are from the Fermi level, and states are counted down to −17 eV. A shell may have gaps between its marks, so its centre is a mean and needn't be a level. Weight in a distant band can pull a mark far out, and the centre too.", "Densities of states are of both spins, and are converged to about 5%, except beside narrow peaks and in dips. Those at the Fermi level are averaged over about 0.1 eV, so beside a steep edge they take in its tail.", "The rest of the states lies in shells that aren't named, such as most elements' outer s, or in no orbital, as between the atoms. Most metals' empty p shells aren't projected on, so their neighbours' counts and shares take in part of that weight.", "The empty d shell of Ca is projected on for the shares, and not for the counts.", "The d shell of Ca is wide enough to take in part of the neighbours' states, so its weight at the Fermi level can be too high.", "These states are calculated without spin–orbit coupling, which would split Sn 5p."], "values": {"filled_shells": {"Al 3p": {"electrons_per_atom": 2.9, "centre_eV": -1.57, "lower_mark_eV": -5.5, "upper_mark_eV": -0.2}, "Sn 5s": {"electrons_per_atom": 1.5, "centre_eV": -7.31, "lower_mark_eV": -8.4, "upper_mark_eV": -3.6}, "Sn 5p": {"electrons_per_atom": 3.7, "centre_eV": -2.0, "lower_mark_eV": -4.5, "upper_mark_eV": -0.7}}, "states_at_the_fermi_level_per_eV_per_atom": 0.39, "mean_states_per_eV_per_atom_in_ranges_from_the_fermi_level": {"−1.5 to 0 eV": 0.64, "−0.3 to 0 eV": 0.56, "0 to 0.3 eV": 0.29, "0 to 1.5 eV": 0.48}, "shares_at_the_fermi_level_percent": {"Ca 3d": 41, "Al 3p": 36, "Sn 5p": 17, "the rest": 5}, "states_at_the_fermi_level_per_eV_per_atom_of_its_element": {"Ca 3d": 0.32, "Al 3p": 0.57, "Sn 5s": 0.006, "Sn 5p": 0.26}}, "structure": {"cell": {"a": 6.204, "b": 4.39, "c": 9.033, "beta": 107.3}, "sites": [["Ca", "2e", 0.211, 0.25, 0.4301], ["Ca", "2e", 0.7082, 0.25, 0.9293], ["Al", "2e", 0.6388, 0.25, 0.2865], ["Sn", "2e", 0.1419, 0.25, 0.7861]], "relaxed_in": "r²SCAN", "starting_structure": "a guess, made by putting other elements into a known structure and scaling its cell"}, "ground_state": {"method": "r²SCAN", "program": "our DFT code", "energy_above_hull_meV_per_atom": 63, "magnetic_order": "none"}, "notes_on_the_results": {"notes": ["Within 1.5 eV of the Fermi level the density of states, per eV and atom and averaged over about 0.1 eV, is highest (0.86) at −0.95 eV. It stays above half of that from −2.33 to −0.73 eV, which reaches beyond those 1.5 eV. Within 1.5 eV of the Fermi level it is lowest (0.25) at +0.30 eV."]}, "run_times": {"this_property": ["Our DFT code, r²SCAN single point with density of states, 2 runs (8 atoms, 192 k-points, 1,320-point k-mesh for the density of states): 14 to 50 s each on 16 vCPUs.", "Of these, the runs added for the analysis of the shells (methods run: r²SCAN) used 3.7 vCPU-minutes.", "Of these, the runs added for the analysis of the Fermi level (methods run: r²SCAN) used 13 vCPU-minutes.", "A calculation may also rest on runs that weren't added for it."]}}